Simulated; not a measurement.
{"series": "Adsorption of AsH3 on β-Si₃N₄(0001)", "what_changes": "how the surface is ended", "about": "These values are gathered from the members' own records, and the series may have further members that aren't given here. A pair of members is compared in the methods that have both. The methods disagree on it if two put it in opposite orders, each by more than any stated margin, and it's otherwise too close to tell if one is within that margin. Signs are counted likewise. A percentage is null where the mean size is within the margin. Agreement between methods doesn't show that they're right.", "quantities": [{"quantity": "adsorption energy, in eV", "methods_and_checks": ["Plane-wave PAW DFT, with one adsorbate in a periodic slab's cell. A learned potential proposed the poses, r²SCAN+rVV10 relaxed the best, and the other functionals took its lowest structure, which they relaxed again on metals and left as it was elsewhere, so another form may be lower in them. Each value is for the lowest structure found in which the adsorbate stays whole, counted from the clean slab and the free adsorbate, and is negative for binding. A member that reacted in every start, or in effect in its lowest structure, is missing. Reactions weren't searched for and no barrier was calculated, so a member with no remark on a lower product may be only metastable too. Members can also differ in their cell, as each one's coverage shows, and unlike surfaces in their slab's thickness and in how fully they're ended."], "members": [{"member": "bare β-Si₃N₄(0001)", "note": "0.7 per nm²; As bonded to the surface's Si at 2.43 Å; counted from a metastable form of the clean slab; the search also met a lower product of a reaction, at -3.67 eV in r²SCAN+rVV10; its class is unchecked against measurements", "r²SCAN+rVV10": -1.56, "rev-vdW-DF2": -1.39, "RPBE-D3": -1.36, "HSE06-D3": -1.76, "ωB97M-V": -1.55}, {"member": "β-Si₃N₄(0001) with 6.0 F and 6.0 NH per nm²", "note": "0.7 per nm²; no bond to the surface; its class is unchecked against measurements", "r²SCAN+rVV10": -0.28, "rev-vdW-DF2": -0.24, "RPBE-D3": -0.27, "HSE06-D3": -0.37, "ωB97M-V": -0.31}, {"member": "β-Si₃N₄(0001) with 6.0 NH₂ and 6.0 NH per nm²", "note": "0.7 per nm²; no bond to the surface; its class is unchecked against measurements", "r²SCAN+rVV10": -0.25, "rev-vdW-DF2": -0.21, "RPBE-D3": -0.26, "HSE06-D3": -0.33, "ωB97M-V": -0.27}, {"member": "β-Si₃N₄(0001) with 6.0 OH and 6.0 NH per nm²", "note": "0.7 per nm²; no bond to the surface; counted from a metastable form of the clean slab; its class is unchecked against measurements", "r²SCAN+rVV10": -0.3, "rev-vdW-DF2": -0.24, "RPBE-D3": -0.27, "HSE06-D3": -0.38, "ωB97M-V": -0.33}], "agreement": {"margin": 0.05, "all methods": {"on_each_member's_sign": {"agree": 4, "disagree": 0}, "on_each_pair's_order": {"agree": 3, "disagree": 0, "too_close_to_tell": 3}}, "rev-vdW-DF2 against r²SCAN+rVV10": {"on_each_member's_sign": {"agree": 4, "disagree": 0}, "on_each_pair's_order": {"agree": 3, "disagree": 0, "too_close_to_tell": 3}, "mean_difference": 0.0775, "mean_absolute_difference_as_percent_of_the_mean_size": 13.0, "mean_absolute_difference_in_changes_between_members_as_percent_of_their_mean_size": 10.4}, "RPBE-D3 against r²SCAN+rVV10": {"on_each_member's_sign": {"agree": 4, "disagree": 0}, "on_each_pair's_order": {"agree": 3, "disagree": 0, "too_close_to_tell": 3}, "mean_difference": 0.0575, "mean_absolute_difference_as_percent_of_the_mean_size": 10.5, "mean_absolute_difference_in_changes_between_members_as_percent_of_their_mean_size": 16.5}, "HSE06-D3 against r²SCAN+rVV10": {"on_each_member's_sign": {"agree": 4, "disagree": 0}, "on_each_pair's_order": {"agree": 3, "disagree": 0, "too_close_to_tell": 3}, "mean_difference": -0.112, "mean_absolute_difference_as_percent_of_the_mean_size": 18.8, "mean_absolute_difference_in_changes_between_members_as_percent_of_their_mean_size": 9.4}, "ωB97M-V against r²SCAN+rVV10": {"on_each_member's_sign": {"agree": 4, "disagree": 0}, "on_each_pair's_order": {"agree": 3, "disagree": 0, "too_close_to_tell": 3}, "mean_difference": -0.0175, "mean_absolute_difference_as_percent_of_the_mean_size": 3.8, "mean_absolute_difference_in_changes_between_members_as_percent_of_their_mean_size": 3.3}}}]}